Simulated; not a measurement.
{"material": "P-31m CaSb₂O₆(10-11) on Cmcm TlI(010)", "family": "junctions of semiconductors and insulators", "design": {"substrate": "TlI", "film": "CaSb2O6", "fit": 1}, "method": "One abrupt interface between two stoichiometric slabs in vacuum, at 0 K, with the film strained to the substrate. Indices are on the axes of each space group's standard setting. Each crystal was relaxed beforehand in r²SCAN+rVV10 in VASP. The learned potential PET-MAD ranked its faces and endings, and with D3 chose the arrangement, and but for magnetic metals and some other magnets set the film's thinning and inner displacements and each slab's far face, which DFT holds as they are. r²SCAN+rVV10 in our DFT code (PAW, 480 eV, dipole correction) relaxed up to 6 Å on each side of the interface, and the same atoms of each slab alone, for up to three pairs of endings. The values are those of the pair with the highest work of separation less the cost of its two cuts, which is the potential's less what the bare slabs gain in DFT. Band edges are those of the unstrained bulk crystals in HSE06, plus any spin–orbit shift, lined up by the atoms' potentials in each slab's middle, and followed to the interface along any field there. The spin–orbit shifts of TlI are HSE06's own, on that build. They're how far the whole zone's edges move, against the mean potential, when the coupling is turned on. The spin–orbit shifts of CaSb₂O₆ are from r²SCAN in VASP.", "check_against_measurements": {"summary": "The valence offsets were compared with published measurements on 103 pairs, whatever face was measured, and the conduction offsets on 40, many of them derived from measured gaps. They were 0.91 and 0.93 eV off (root mean square). Half of the valence offsets were within 0.38 eV, but 19 missed by over 1 eV, and the worst by 3.9 eV. Sorted afterwards, those with a face that is said to be made neutral by a partly filled plane, or with a warning of a field, did no better than predicting no change, and those with a gap of over 6 eV were about 1.2 eV off. The work and the dipole are unchecked. About a fifth of the library was added after this comparison: most of its magnets, ordered alloys and semimetals, every crystal of over 24 atoms, and those with Pr, Nd or a noble gas.", "properties": {"valence offset": {"bar": "missed, with a mean error in a change of 0.92 eV, against a bar of 0.35 and 1.76 for predicting no change", "least_change_taken_as_resolved": "0.95 eV"}, "conduction offset": {"bar": "missed, with a mean error in a change of 0.70 eV, against a bar of 0.35 and 1.42 for predicting no change", "least_change_taken_as_resolved": "0.95 eV"}}}, "known_limit": "Our DFT code often warns that a k-mesh, which is shifted off Γ, lacks the crystal's symmetry. For 107 bulk crystals with that warning, the HSE06 gaps were within 0.1 eV of VASP's. Its effect on the slabs is untested.", "warnings": ["Nothing tests how far the two crystals would react in time, or whether this interface could be grown. Other faces, endings or oxygen contents can give very different values."], "caution": "Some of these results are doubtful; see the notes after them.", "substrate": {"formula": "TlI", "space_group": "Cmcm", "lattice_lengths_A": [4.593, 12.852, 5.215], "face": "(010)", "cells_in_the_ending": 1, "outer_planes_before_relaxing": "Tl, I at 0.4 Å", "on_the_relaxed_bare_face": "each element's outermost atom lies at a depth of 0.0 Å for Tl and 0.3 Å for I", "hse06_gap_eV": 2.14, "r2scan_rvv10_gap_without_spin_orbit_coupling_eV": 2.4, "spin_orbit_coupling_included": true, "bare_ionisation_energy_eV": 5.27, "bare_electron_affinity_eV": 3.13}, "film": {"formula": "CaSb2O6", "space_group": "P-31m", "lattice_lengths_A": [5.253, 5.253, 4.989], "face": "(10-11)", "cells_in_the_ending": 1, "outer_planes_before_relaxing": "O₂, SbO at 0.8 Å, CaO at 1.3 Å, Sb at 1.7 Å", "on_the_relaxed_bare_face": "each element's outermost atom lies at a depth of 0.0 Å for O, 0.7 Å for Sb and 1.1 Å for Ca", "note": "The lattice lengths are the unstrained crystal's, and the bare levels the strained film's.", "hse06_gap_eV": 4.8, "r2scan_rvv10_gap_without_spin_orbit_coupling_eV": 3.64, "spin_orbit_coupling_included": true, "bare_ionisation_energy_eV": 8.88, "bare_electron_affinity_eV": 4.09}, "fit": "2 cells of CaSb₂O₆(10-11) on 3 of TlI(010), with [1-210] along [001], in 71.9 Å² and 144 atoms; the film is strained by +2.0% and −0.7% in the plane and −0.3% along its normal", "values": {"valence_offset_eV": -2.92, "conduction_offset_eV": -0.27, "work_of_separation_J_per_m2": 0.43, "shortest_distance_across_A": 2.69, "interface_dipole_eV": 0.69, "alignment": "staggered (type II), with the lower conduction edge in CaSb₂O₆ and the higher valence edge in TlI"}, "standard_errors": {}, "definitions": {"valence_offset_eV": "The film's valence edge less the substrate's.", "conduction_offset_eV": "The film's conduction edge less the substrate's.", "work_of_separation_J_per_m2": "The energy to part the interface into two relaxed slabs, with the film still strained.", "shortest_distance_across_A": "The shortest distance between an atom of the substrate and one of the film.", "interface_dipole_eV": "How far joining raises the film's levels against the substrate's, from where a common vacuum level puts them."}, "search": ["the learned potential PET-MAD, with D3's dispersion, relaxed 32 placings, and has a work of separation of 0.42 J/m² for this one", "TlI ends, before relaxing and in one cell of its face, in Tl, I at 0.4 Å", "CaSb₂O₆ ends, before relaxing and in one cell of its face, in O₂, SbO at 0.8 Å, CaO at 1.3 Å, Sb at 1.7 Å"], "other_endings": [], "bonding": "shortest distance across 2.69 Å (O–Tl, the film's atom first); contacts within 1.17 times their covalent radii and 0.7 Å of both atoms' shortest: Sb–I 1.4 per nm² at 3.00 Å, Sb–Tl 1.4 per nm² at 3.28 Å", "structure": {"cell_A": [[0.0, 5.215, 0.0], [-13.778, 0.0, 0.0], [0.0, 0.0, 51.2]], "symbols": "Tl I I Tl Tl I I Tl Tl I I Tl Tl I I Tl Tl I I Tl Tl I I Tl Tl I I Tl Tl I I Tl Tl I I Tl O O Sb O Ca O Sb O O O O Sb O Ca O Sb O O O O Sb O Ca O Sb O O O O Sb O Ca O Sb O O O O Sb O Ca O Sb O O O O Sb O Ca O Sb O O O O Sb O Ca O Sb O O O O Sb O Ca O Sb O O O O Sb O Ca O Sb O O O O Sb O Ca O Sb O O O O Sb O Ca O Sb O O O O Sb O Ca O Sb O O", "substrate_atoms": 36, "positions_from_the_learned_potential_A": [[-6.89, 3.9, 6.65], [-4.6, 1.3, 7.01], [-6.88, 3.92, 9.96], [-4.59, 1.31, 10.32], [-4.59, 3.91, 13.06], [-6.89, 1.3, 13.46], [-9.19, 3.91, 16.38], [-6.89, 1.3, 16.78], [-6.81, 3.93, 19.56], [-4.54, 1.32, 19.98], [-6.96, 3.99, 22.8], [-4.88, 1.42, 23.65], [-2.3, 3.9, 6.65], [-0.01, 1.3, 7.01], [-2.29, 3.92, 9.96], [-13.78, 1.31, 10.32], [-0.0, 3.91, 13.06], [-2.3, 1.3, 13.46], [-4.59, 3.91, 16.38], [-2.3, 1.3, 16.78], [-2.33, 3.92, 19.54], [-0.04, 1.3, 19.76], [-2.25, 3.65, 23.12], [-13.74, 0.94, 23.24], [-11.48, 3.9, 6.65], [-9.19, 1.3, 7.01], [-11.47, 3.92, 9.96], [-9.18, 1.31, 10.32], [-9.19, 3.91, 13.06], [-11.48, 1.3, 13.46], [-13.78, 3.91, 16.38], [-11.48, 1.3, 16.78], [-11.51, 3.9, 19.48], [-9.17, 1.31, 19.81], [-11.49, 3.77, 22.69], [-9.31, 1.15, 23.04], [-10.72, 0.06, 44.55], [-6.6, 3.59, 44.38], [-11.81, 1.55, 43.82], [-10.02, 2.55, 43.78], [-7.67, 1.77, 43.41], [-12.39, 3.33, 43.16], [-10.59, 4.23, 42.9], [-8.75, 4.93, 42.49], [-11.52, 0.62, 42.11], [-7.61, 2.58, 41.24], [-10.35, 3.5, 41.04], [-8.54, 4.24, 40.63], [-6.8, 5.18, 40.35], [-11.45, 1.63, 40.03], [-9.23, 0.67, 39.76], [-7.49, 1.62, 39.49], [-12.54, 4.93, 39.12], [-8.42, 3.28, 38.88], [-11.38, 2.58, 37.89], [-7.25, 0.93, 37.64], [-12.3, 4.24, 37.27], [-10.56, 5.18, 37.0], [-8.34, 4.24, 36.7], [-6.11, 3.29, 36.41], [-11.25, 1.62, 36.14], [-9.42, 2.32, 35.77], [-12.18, 3.28, 35.52], [-8.25, 5.19, 34.53], [-11.01, 0.93, 34.28], [-9.18, 1.63, 33.91], [-7.43, 2.57, 33.65], [-12.1, 4.24, 33.35], [-9.87, 3.29, 33.06], [-8.13, 4.23, 32.79], [-6.29, 4.93, 32.42], [-9.05, 0.67, 32.17], [-12.01, 5.19, 31.18], [-7.89, 3.54, 30.93], [-6.05, 4.24, 30.57], [-11.2, 2.58, 30.28], [-8.98, 1.62, 30.06], [-6.74, 0.68, 29.7], [-11.9, 4.23, 29.43], [-10.09, 4.96, 29.02], [-5.93, 3.28, 28.82], [-8.91, 2.62, 27.95], [-11.7, 3.55, 27.55], [-9.85, 4.24, 27.17], [-8.05, 5.12, 26.93], [-12.83, 1.54, 26.73], [-10.41, 0.71, 26.27], [-8.61, 1.69, 26.26], [-6.88, 2.18, 25.71], [-9.65, 3.2, 25.51], [-3.84, 2.67, 44.55], [-13.49, 0.98, 44.38], [-4.92, 4.15, 43.82], [-3.13, 5.15, 43.78], [-0.78, 4.38, 43.41], [-5.5, 0.72, 43.16], [-3.7, 1.62, 42.9], [-1.86, 2.32, 42.49], [-4.64, 3.23, 42.11], [-0.73, 5.19, 41.24], [-3.46, 0.89, 41.04], [-1.65, 1.63, 40.63], [-13.69, 2.57, 40.35], [-4.56, 4.24, 40.03], [-2.34, 3.28, 39.76], [-0.6, 4.23, 39.49], [-5.65, 2.32, 39.12], [-1.53, 0.67, 38.88], [-4.49, 5.19, 37.89], [-0.36, 3.54, 37.64], [-5.42, 1.63, 37.27], [-3.67, 2.57, 37.0], [-1.45, 1.63, 36.7], [-13.0, 0.68, 36.41], [-4.36, 4.23, 36.14], [-2.53, 4.93, 35.77], [-5.29, 0.67, 35.52], [-1.36, 2.58, 34.53], [-4.13, 3.54, 34.28], [-2.29, 4.24, 33.91], [-0.55, 5.18, 33.65], [-5.21, 1.63, 33.35], [-2.98, 0.68, 33.06], [-1.24, 1.62, 32.79], [-13.18, 2.32, 32.42], [-2.16, 3.28, 32.17], [-5.12, 2.58, 31.18], [-1.0, 0.93, 30.93], [-12.94, 1.63, 30.57], [-4.31, 5.19, 30.29], [-2.09, 4.26, 29.99], [-13.64, 3.27, 29.68], [-5.0, 1.62, 29.43], [-3.17, 2.36, 29.02], [-12.83, 0.67, 28.82], [-2.03, 0.02, 27.79], [-4.8, 0.94, 27.57], [-2.97, 1.67, 27.15], [-1.21, 2.6, 26.76], [-5.9, 4.12, 26.7], [-3.64, 3.34, 26.29], [-1.85, 4.34, 26.0], [-0.14, 5.05, 25.6], [-2.96, 0.69, 25.44]], "relaxed_positions_A": [[-6.89, 3.9, 6.65], [-4.6, 1.3, 7.01], [-6.88, 3.92, 9.96], [-4.59, 1.31, 10.32], [-4.59, 3.91, 13.06], [-6.89, 1.3, 13.46], [-9.19, 3.91, 16.38], [-6.89, 1.3, 16.78], [-6.79, 3.93, 19.54], [-4.54, 1.32, 20.02], [-6.94, 4.04, 22.81], [-4.9, 1.47, 23.63], [-2.3, 3.9, 6.65], [-0.01, 1.3, 7.01], [-2.29, 3.92, 9.96], [-13.78, 1.31, 10.32], [0.0, 3.91, 13.06], [-2.3, 1.3, 13.46], [-4.59, 3.91, 16.38], [-2.3, 1.3, 16.78], [-2.33, 3.91, 19.48], [-0.05, 1.29, 19.79], [-2.23, 3.67, 23.1], [-13.72, 0.98, 23.21], [-11.48, 3.9, 6.65], [-9.19, 1.3, 7.01], [-11.47, 3.92, 9.96], [-9.18, 1.31, 10.32], [-9.19, 3.91, 13.06], [-11.48, 1.3, 13.46], [-13.78, 3.91, 16.38], [-11.48, 1.3, 16.78], [-11.52, 3.9, 19.43], [-9.17, 1.31, 19.86], [-11.47, 3.83, 22.66], [-9.28, 1.25, 23.03], [-10.73, 0.06, 44.52], [-6.6, 3.58, 44.34], [-11.81, 1.54, 43.78], [-10.02, 2.54, 43.74], [-7.67, 1.77, 43.38], [-12.39, 3.33, 43.12], [-10.59, 4.22, 42.86], [-8.75, 4.92, 42.46], [-11.52, 0.62, 42.07], [-7.62, 2.58, 41.21], [-10.35, 3.5, 41.0], [-8.54, 4.24, 40.6], [-6.8, 5.18, 40.31], [-11.45, 1.63, 39.99], [-9.23, 0.67, 39.72], [-7.49, 1.62, 39.46], [-12.54, 4.92, 39.09], [-8.42, 3.27, 38.84], [-11.38, 2.58, 37.85], [-7.25, 0.93, 37.6], [-12.3, 4.23, 37.23], [-10.56, 5.18, 36.96], [-8.34, 4.23, 36.67], [-6.11, 3.29, 36.37], [-11.25, 1.62, 36.1], [-9.42, 2.32, 35.73], [-12.18, 3.27, 35.49], [-8.25, 5.19, 34.5], [-11.02, 0.93, 34.25], [-9.18, 1.63, 33.88], [-7.43, 2.57, 33.61], [-12.1, 4.23, 33.31], [-9.87, 3.29, 33.02], [-8.13, 4.23, 32.75], [-6.29, 4.92, 32.38], [-9.05, 0.67, 32.13], [-12.01, 5.19, 31.14], [-7.89, 3.54, 30.89], [-6.05, 4.23, 30.53], [-11.21, 2.58, 30.26], [-8.98, 1.61, 30.01], [-6.75, 0.67, 29.68], [-11.9, 4.22, 29.4], [-10.09, 4.95, 29.0], [-5.93, 3.28, 28.79], [-8.91, 2.61, 27.92], [-11.7, 3.55, 27.53], [-9.85, 4.23, 27.15], [-8.07, 5.12, 26.92], [-12.83, 1.53, 26.69], [-10.43, 0.69, 26.26], [-8.63, 1.67, 26.22], [-6.9, 2.17, 25.71], [-9.67, 3.19, 25.5], [-3.84, 2.66, 44.52], [-13.49, 0.98, 44.34], [-4.92, 4.15, 43.78], [-3.14, 5.15, 43.74], [-0.78, 4.38, 43.38], [-5.5, 0.72, 43.12], [-3.7, 1.62, 42.86], [-1.86, 2.32, 42.46], [-4.64, 3.22, 42.07], [-0.73, 5.19, 41.21], [-3.47, 0.89, 41.0], [-1.65, 1.63, 40.6], [-13.69, 2.57, 40.31], [-4.56, 4.24, 39.99], [-2.34, 3.28, 39.72], [-0.6, 4.23, 39.46], [-5.66, 2.32, 39.09], [-1.53, 0.67, 38.84], [-4.49, 5.19, 37.85], [-0.36, 3.54, 37.6], [-5.42, 1.63, 37.23], [-3.67, 2.57, 36.96], [-1.45, 1.63, 36.67], [-13.0, 0.68, 36.37], [-4.36, 4.23, 36.1], [-2.53, 4.92, 35.73], [-5.29, 0.67, 35.49], [-1.36, 2.58, 34.5], [-4.13, 3.54, 34.25], [-2.29, 4.23, 33.88], [-0.55, 5.18, 33.61], [-5.21, 1.63, 33.31], [-2.98, 0.68, 33.02], [-1.24, 1.62, 32.75], [-13.18, 2.32, 32.38], [-2.16, 3.27, 32.13], [-5.12, 2.58, 31.14], [-1.0, 0.93, 30.89], [-12.94, 1.62, 30.54], [-4.31, 5.19, 30.26], [-2.1, 4.25, 29.94], [-13.64, 3.27, 29.66], [-5.0, 1.62, 29.39], [-3.18, 2.34, 29.0], [-12.84, 0.66, 28.8], [-2.04, 0.02, 27.78], [-4.8, 0.94, 27.54], [-2.97, 1.66, 27.13], [-1.22, 2.6, 26.77], [-5.91, 4.12, 26.64], [-3.64, 3.33, 26.27], [-1.85, 4.33, 25.99], [-0.14, 5.03, 25.62], [-2.95, 0.68, 25.43]], "largest_force_eV_per_A": 0.06}, "notes_on_the_results": {"warnings": ["The comparison with measurements had no search of the whole zone, and took every spin–orbit shift from r²SCAN, so it doesn't test how the edges of TlI are found here."]}, "run_times": ["structure search with the learned potential PET-MAD and D3 (144 atoms): 266 s on 16 vCPUs (Intel Xeon).", "r²SCAN+rVV10 potentials and edges of a bulk crystal in our DFT code, 2 runs (4 to 9 atoms): 4 to 6 s each on 16 vCPUs (AMD EPYC).", "HSE06 band edges of a bulk crystal in our DFT code, 2 runs (4 to 9 atoms): 10 to 13 s each on 16 vCPUs (AMD EPYC).", "r²SCAN+rVV10 relaxation of a slab in our DFT code, 3 runs (36 to 144 atoms): 23 to 677 s each on 16 vCPUs (AMD EPYC).", "r²SCAN+rVV10 single point of a slab in our DFT code, 3 runs (36 to 144 atoms): 34 to 161 s each on 16 vCPUs (AMD EPYC).", "HSE06 band edges of TlI, at listed points and over the zone, in our DFT code (4 atoms): 14 s on 16 vCPUs (Intel Xeon).", "HSE06 band edges of TlI over the zone, without and with spin–orbit coupling, each started from r²SCAN, in our DFT code (4 atoms): 87 s on 16 vCPUs (Intel Xeon).", "HSE06 band edges of CaSb₂O₆, at listed points and over the zone, in our DFT code (9 atoms): 9 s on 16 vCPUs (Intel Xeon)."]}